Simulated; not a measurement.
{"formula": "RbCe2S6", "space_group": "Immm", "property": "plasma frequency and Fermi velocity", "method": {"name": "r²SCAN+rVV10", "program": "The DFT code and BoltzTraP2 26.3.1", "known_error": "In our tests on 28 metals, its plasma frequencies missed the measured ones by 13% in the median and were mostly too high, most of all in the magnets Fe and FeSn, at 1.7 and 2.6 times the measured."}, "notes": ["BoltzTraP2 interpolated the bands from 410 irreducible k-points. The sums over the Fermi surface are at 300 K, without spin–orbit coupling. The plasma frequency is Drude's, unscreened. All electrons are taken to have one mean free path λ, which isn't calculated. Correlations that make electrons heavier are left out.", "These are the figures of the magnetic order that is given, and can change much with that order.", "Where Ce's 4f states lie at the Fermi level, their correlation can make the real velocity and plasma frequency far lower.", "The remaining notes are on the crystal's structure and ground state.", "r²SCAN leaves the 4f electron of trivalent Ce at the Fermi level, which can make an insulator a metal. A partly filled 4f shell has several states in r²SCAN, and a calculation can end in one that is up to 0.1 eV per atom above the lowest.", "r²SCAN+rVV10 can give a metal moments that are too large, or that the real one lacks, and can choose the wrong order."], "caution": "Some of these results are doubtful; see the notes after them.", "values": {"plasma_frequency_eV": 0.64, "rms_fermi_velocity_1e5_m_per_s": 0.9, "resistivity_times_mean_free_path_1e-16_ohm_m2": 112, "lowest_plasma_frequency_eV": 0.05, "highest_plasma_frequency_eV": 1.11, "resistivity_times_mean_free_path_along_best_axis_1e-16_ohm_m2": 37.4, "resistivity_times_mean_free_path_along_worst_axis_1e-16_ohm_m2": null, "spin_polarisation_of_current_percent": 100}, "structure": {"cell": {"a": 4.086, "b": 5.452, "c": 20.947}, "sites": [["Rb", "2a", 0, 0, 0], ["Ce", "4j", 0.5, 0, 0.3148], ["S", "4i", 0, 0, 0.2232], ["S", "8l", 0, 0.1906, 0.3976]], "relaxed_in": "r²SCAN+rVV10", "starting_structure": "a guess, made by putting other elements into another crystal's structure, and relaxing or resizing it with learned potentials"}, "ground_state": {"method": "r²SCAN+rVV10", "program": "dft", "energy_above_hull_meV_per_atom": 0, "magnetic_order": "ferromagnetic", "kind_of_order_is_decided_in_this_method": false}, "notes_on_the_results": {"notes": ["The plasma frequency is 1.11 eV along a, 0.06 along b and 0.05 along c, with a root mean square of 0.64.", "The resistivity times λ is 37.4 × 10⁻¹⁶ Ω m² along a, 13000 along b and 16000 along c, with a harmonic mean of 112. A product of over 999 isn't given as a value, since it is only rough, and the k-mesh's noise can make it far too low.", "The mean plasma frequency is 0.64 eV for the majority spin and 0.00 eV for the minority spin, which add in squares. In these sums the two spins have 0.51 and 0.00 states per eV and atom. With one relaxation time, the current's spin polarisation is 100%, in favour of the majority spin.", "A plasma frequency under 0.2 eV may be mostly the k-mesh's noise.", "Its free electrons move almost only along one direction. Such a metal often opens a gap by a Peierls distortion, which needs a larger cell or less symmetry than the relaxation allows.", "The remaining notes are on the crystal's structure and ground state.", "The magnetic order is undecided, since the lowest states are too close to rank with confidence."]}, "run_times": {"this_property": ["r²SCAN+rVV10 single point with band energies, 5 runs (9 atoms, 400 k-points, spin-polarised): from 14 s (bands at 176 k-points) to 31 s (bands at 410 k-points) on 16 vCPUs, summing to 2.0 min.", "BoltzTraP2, band interpolation and Boltzmann transport, 3 runs (9 atoms, 6 bands): from 3 s (65 irreducible k-points) to 4 s (410 irreducible k-points) on 4 vCPUs (AMD EPYC), summing to 10 s.", "Together these used 32 vCPU-minutes."]}}